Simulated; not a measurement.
{"formula": "CaBi2O6", "space_group": "P4_2/mnm", "property": "Bader charges", "method": {"name": "r²SCAN, with Bader's analysis of the density", "program": "our DFT code", "known_error": "In our tests on over 100 crystals, our DFT code's and VASP's mean charges of an element differed by 0.01 e in the median, and by about 0.3 e at most, in perchlorates, where our DFT code's match a calculation with all the electrons."}, "notes": ["A Bader charge is not an oxidation state: in a salt it's usually smaller, and in an alloy it also counts how the atoms share the space.", "Our own script averages the atoms' charges, and gives any maximum of the density on a bond between two like atoms of a non-metal or metalloid to those atoms.", "The values leave out spin–orbit coupling.", "The remaining notes are on the crystal's structure and ground state.", "The ground state's two gaps alone don't show whether spin–orbit coupling has inverted the bands."], "caution": "The crystal's structure or ground state is in some doubt; see the notes after the results.", "structure": {"cell": {"a": 5.013, "c": 10.111}, "sites": [["Ca", "2a", 0, 0, 0], ["Bi", "4e", 0, 0, 0.3328], ["O", "4f", 0.3178, 0.3178, 0], ["O", "8j", 0.2979, 0.2979, 0.3214]], "relaxed_in": "r²SCAN", "starting_structure": "a guess, made by putting other elements into another crystal's structure, and relaxing or resizing it with learned potentials"}, "values": {"mean_charges_e": {"Ca": 1.62, "Bi": 2.63, "O": -1.15}, "mean_basin_volumes_Å3": {"Ca": 11.3, "Bi": 13.0, "O": 14.9}}, "ground_state": {"method": "r²SCAN", "program": "our DFT code", "energy_above_hull_meV_per_atom": 55, "magnetic_order": "none"}, "notes_on_the_results": {"notes": ["The remaining notes are on the crystal's structure and ground state.", "Another structure of this formula, one built by analogy with a form of SrBi₂O₆, in space group P-31m, lies 27 meV per atom below the crystal.", "In r²SCAN, a gap as narrow as this crystal's is often half the real one, or less."]}, "run_times": {"this_property": ["Our DFT code, r²SCAN single point with Bader charges (18 atoms, 384 k-points): 8 s on 16 vCPUs (AMD EPYC)."]}}